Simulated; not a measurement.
{"material": "Cmc2₁ Al₄CO₄(110) on P-3m1 La₂O₂S(0001)", "family": "junctions of semiconductors and insulators", "design": {"substrate": "La2O2S", "film": "Al4CO4", "fit": 1}, "method": "One abrupt interface between two stoichiometric slabs in vacuum, at 0 K, with the film strained to the substrate. Indices are on the axes of each space group's standard setting. Each crystal was relaxed beforehand in r²SCAN+rVV10 in VASP. The learned potential PET-MAD ranked its faces and endings, and with D3 chose the arrangement, and but for magnetic metals and some other magnets set the film's thinning and inner displacements and each slab's far face, which DFT holds as they are. r²SCAN+rVV10 in our DFT code (PAW, 480 eV, dipole correction) relaxed up to 6 Å on each side of the interface, and the same atoms of each slab alone, for up to three pairs of endings. The values are those of the pair with the highest work of separation less the cost of its two cuts, which is the potential's less what the bare slabs gain in DFT. Band edges are those of the unstrained bulk crystals in HSE06, plus any spin–orbit shift from r²SCAN in VASP, lined up by the atoms' potentials in each slab's middle, and followed to the interface along any field there.", "check_against_measurements": {"summary": "The valence offsets were compared with published measurements on 103 pairs, whatever face was measured, and the conduction offsets on 40, many of them derived from measured gaps. They were 0.91 and 0.93 eV off (root mean square). Half of the valence offsets were within 0.38 eV, but 19 missed by over 1 eV, and the worst by 3.9 eV. Sorted afterwards, those with a face that is said to be made neutral by a partly filled plane, or with a warning of a field, did no better than predicting no change, and those with a gap of over 6 eV were about 1.2 eV off. The work and the dipole are unchecked. About a fifth of the library was added after this comparison: most of its magnets, ordered alloys and semimetals, every crystal of over 24 atoms, and those with Pr, Nd or a noble gas.", "properties": {"valence offset": {"bar": "missed, with a mean error in a change of 0.92 eV, against a bar of 0.35 and 1.76 for predicting no change", "least_change_taken_as_resolved": "0.95 eV"}, "conduction offset": {"bar": "missed, with a mean error in a change of 0.70 eV, against a bar of 0.35 and 1.42 for predicting no change", "least_change_taken_as_resolved": "0.95 eV"}}}, "warnings": ["Nothing tests how far the two crystals would react in time, or whether this interface could be grown. Other faces, endings or oxygen contents can give very different values."], "caution": "Some of these results are doubtful; see the notes after them.", "substrate": {"formula": "La2O2S", "space_group": "P-3m1", "lattice_lengths_A": [4.042, 4.042, 6.931], "face": "(0001)", "cells_in_the_ending": 1, "outer_planes_before_relaxing": "O, La at 0.6 Å, S at 2.6 Å", "on_the_relaxed_bare_face": "each element's outermost atom lies at a depth of 0.0 Å for O, 0.6 Å for La and 2.5 Å for S", "hse06_gap_eV": 4.08, "r2scan_rvv10_gap_without_spin_orbit_coupling_eV": 3.34, "spin_orbit_coupling_included": true, "bare_ionisation_energy_eV": 5.58, "bare_electron_affinity_eV": 1.49}, "film": {"formula": "Al4CO4", "space_group": "Cmc2_1", "lattice_lengths_A": [5.732, 8.5, 9.073], "face": "(110)", "cells_in_the_ending": 1, "outer_planes_before_relaxing": "O, Al₂ at 0.7 Å, O at 1.2 Å, CO₂ at 1.8 Å", "on_the_relaxed_bare_face": "each element's outermost atom lies at a depth of 0.0 Å for O, 0.7 Å for Al and 1.7 Å for C", "note": "The lattice lengths are the unstrained crystal's, and the bare levels the strained film's.", "hse06_gap_eV": 5.21, "r2scan_rvv10_gap_without_spin_orbit_coupling_eV": 4.27, "spin_orbit_coupling_included": false, "bare_ionisation_energy_eV": 7.54, "bare_electron_affinity_eV": 2.33}, "fit": "2 cells of Al₄CO₄(110) on 7 of La₂O₂S(0001), with [1-1-2] along [5-4-10], in 99.1 Å² and 249 atoms; the film is strained by +4.3% and +2.1% in the plane and −2.6% along its normal", "values": {"valence_offset_eV": -0.49, "conduction_offset_eV": 0.63, "work_of_separation_J_per_m2": 1.58, "shortest_distance_across_A": 1.79, "interface_dipole_eV": 1.47, "alignment": "straddling (type I), with the lower conduction edge in La₂O₂S and the higher valence edge in La₂O₂S"}, "standard_errors": {}, "definitions": {"valence_offset_eV": "The film's valence edge less the substrate's.", "conduction_offset_eV": "The film's conduction edge less the substrate's.", "work_of_separation_J_per_m2": "The energy to part the interface into two relaxed slabs, with the film still strained.", "shortest_distance_across_A": "The shortest distance between an atom of the substrate and one of the film.", "interface_dipole_eV": "How far joining raises the film's levels against the substrate's, from where a common vacuum level puts them."}, "search": ["the learned potential PET-MAD, with D3's dispersion, relaxed 32 placings, and has a work of separation of 1.67 J/m² for this one", "La₂O₂S ends, before relaxing and in one cell of its face, in O, La at 0.6 Å, S at 2.6 Å", "Al₄CO₄ ends, before relaxing and in one cell of its face, in O, Al₂ at 0.7 Å, O at 1.2 Å, CO₂ at 1.8 Å"], "other_endings": [], "bonding": "shortest distance across 1.79 Å (Al–O, the film's atom first); contacts within 1.17 times their covalent radii and 0.7 Å of both atoms' shortest: Al–O 5.0 per nm² at 1.79–1.88 Å, O–La 7.1 per nm² at 2.35–2.93 Å", "structure": {"cell_A": [[-2.021, 10.502, 0.0], [-8.085, -7.002, 0.0], [0.0, 0.0, 53.76]], "symbols": "O La S La O O La S La O O La S La O O La S La O O La S La O O La S La O O La S La O O La S La O O La S La O O La S La O O La S La O O La S La O O La S La O O La S La O O La S La O O La S La O O La S La O O La S La O O La S La O O La S La O O La S La O O Al Al O C O O Al Al Al Al O O C O Al Al O O Al Al O C O O Al Al Al Al O O C O Al Al O O Al Al O C O O Al Al Al Al O O C O Al Al O O Al Al O C O O Al Al Al Al O O C O Al Al O O Al Al O C O O Al Al Al Al O O C O Al Al O O Al Al O C O O Al Al Al Al O O C O Al Al O O Al Al O C O O Al Al Al Al O O C O Al Al O O Al Al O C O O Al Al Al Al O O C O Al Al O", "substrate_atoms": 105, "positions_from_the_learned_potential_A": [[-6.07, -1.17, 7.42], [-4.05, -2.34, 7.99], [-6.07, -3.5, 9.96], [-6.07, -1.17, 11.92], [-4.04, -2.33, 12.55], [-6.06, -1.17, 14.33], [-4.04, -2.33, 14.96], [-6.06, -3.5, 16.9], [-6.06, -1.17, 18.84], [-4.04, -2.33, 19.48], [-6.06, -1.17, 21.26], [-4.04, -2.34, 21.88], [-6.02, -3.52, 23.85], [-6.14, -1.16, 25.59], [-4.22, -2.12, 26.38], [-8.09, 2.33, 7.42], [-6.07, 1.16, 7.99], [-8.09, 0.0, 9.96], [-8.09, 2.33, 11.92], [-6.06, 1.17, 12.55], [-8.08, 2.33, 14.33], [-6.06, 1.17, 14.96], [-8.08, -0.0, 16.9], [-8.08, 2.33, 18.84], [-6.06, 1.17, 19.48], [-8.08, 2.33, 21.26], [-6.05, 1.18, 21.86], [-8.11, 0.06, 23.74], [-8.12, 2.46, 25.56], [-6.45, 1.01, 26.56], [-4.05, 2.33, 7.42], [-2.03, 1.16, 7.99], [-4.05, 0.0, 9.96], [-4.05, 2.33, 11.92], [-2.02, 1.17, 12.55], [-4.04, 2.33, 14.33], [-2.02, 1.17, 14.96], [-4.04, -0.0, 16.9], [-4.04, 2.33, 18.84], [-2.02, 1.17, 19.48], [-4.04, 2.33, 21.26], [-2.02, 1.17, 21.91], [-4.04, 0.1, 23.91], [-4.05, 2.3, 25.88], [-2.13, 1.53, 27.27], [-6.07, 5.83, 7.42], [-4.05, 4.66, 7.99], [-6.07, 3.5, 9.96], [-6.07, 5.83, 11.92], [-4.04, 4.67, 12.55], [-6.06, 5.83, 14.33], [-4.04, 4.67, 14.96], [-6.06, 3.5, 16.9], [-6.06, 5.83, 18.84], [-4.04, 4.67, 19.48], [-6.06, 5.83, 21.26], [-4.03, 4.66, 21.88], [-5.98, 3.51, 23.92], [-5.81, 6.18, 25.75], [-3.59, 4.42, 26.45], [-8.09, -4.67, 7.42], [-8.09, 4.66, 7.99], [-0.0, 0.0, 9.96], [-8.09, -4.67, 11.92], [-8.08, 4.67, 12.55], [-8.08, -4.67, 14.33], [-8.08, 4.67, 14.96], [0.0, 0.0, 16.9], [-8.08, -4.67, 18.84], [-8.08, 4.67, 19.48], [-8.08, -4.67, 21.26], [-8.09, 4.69, 21.9], [-0.17, -0.03, 24.02], [-7.95, -4.38, 26.85], [-7.94, 4.59, 26.37], [-2.03, 5.83, 7.42], [-8.09, -2.34, 7.99], [-2.03, 3.5, 9.96], [-2.03, 5.83, 11.92], [-8.08, -2.33, 12.55], [-2.02, 5.83, 14.33], [-8.08, -2.33, 14.96], [-2.02, 3.5, 16.9], [-2.02, 5.83, 18.84], [-8.08, -2.33, 19.48], [-2.02, 5.83, 21.26], [-8.09, -2.35, 21.88], [-2.04, 3.41, 23.9], [-1.93, 5.81, 25.58], [-8.04, -2.23, 26.34], [-2.03, -1.17, 7.42], [-2.03, 8.17, 7.99], [-4.05, 7.0, 9.96], [-2.03, -1.17, 11.92], [-2.02, 8.17, 12.55], [-2.02, -1.17, 14.33], [-2.02, 8.17, 14.96], [-4.04, 7.0, 16.9], [-2.02, -1.17, 18.84], [-2.02, 8.17, 19.48], [-2.02, -1.17, 21.26], [-2.05, 8.18, 21.86], [-4.03, 6.98, 23.64], [-2.26, -0.97, 26.15], [-3.56, 7.38, 26.46], [-3.5, -0.1, 46.34], [-7.15, -2.12, 45.6], [-3.78, -1.45, 45.36], [-8.46, -1.12, 45.17], [-5.47, -2.03, 44.66], [-5.42, 6.29, 44.52], [-2.18, -1.75, 44.59], [-3.98, 7.05, 44.06], [-5.06, -3.89, 44.08], [-4.86, 2.53, 43.51], [-5.77, -0.75, 43.24], [-7.41, -0.1, 42.84], [-4.76, 0.77, 42.88], [-2.61, 6.6, 42.84], [-5.09, -4.21, 42.3], [-3.2, 4.95, 41.91], [-6.48, 4.67, 41.74], [-5.16, -1.39, 41.67], [-4.81, 5.06, 41.19], [-4.55, 0.23, 41.14], [-5.32, -3.0, 40.96], [-6.08, 1.05, 40.55], [-7.02, -3.33, 40.03], [-7.02, 4.92, 39.98], [-3.76, -3.06, 39.96], [-5.36, 5.7, 39.61], [-2.66, -1.69, 39.43], [-2.34, 4.71, 38.79], [-7.25, -2.06, 38.61], [-4.88, 2.1, 38.26], [-6.24, -0.54, 38.24], [-4.13, 5.29, 38.19], [-2.56, -2.01, 37.67], [-4.72, 3.66, 37.27], [-3.99, 6.86, 37.1], [-6.67, -2.69, 37.03], [-2.3, 7.23, 36.57], [-6.06, -1.08, 36.5], [-2.79, -0.8, 36.32], [-7.6, -0.26, 35.93], [-4.49, -1.14, 35.4], [-4.5, 7.1, 35.35], [-5.27, -4.37, 35.33], [-2.83, 7.88, 34.98], [-4.18, -3.0, 34.8], [-3.86, 3.4, 34.16], [-4.72, 0.13, 33.99], [-6.39, 0.79, 33.63], [-7.75, -1.85, 33.61], [-5.65, 3.98, 33.57], [-4.04, -3.31, 33.05], [-2.18, 5.83, 32.62], [-5.49, 5.55, 32.47], [-4.14, -0.48, 32.39], [-3.81, 5.93, 31.96], [-7.58, -2.43, 31.9], [-4.23, -2.11, 31.71], [-5.07, 2.01, 31.29], [-5.97, -2.43, 30.86], [-6.03, 5.86, 30.73], [-2.72, -2.17, 30.67], [-4.3, 6.59, 30.35], [-5.77, -4.29, 30.25], [-1.28, 5.29, 29.5], [-6.29, -1.03, 29.68], [-7.88, -0.72, 28.99], [-5.56, 0.41, 29.09], [-2.98, 6.08, 29.06], [-6.17, -4.6, 28.57], [-3.99, 4.7, 28.16], [-2.67, 7.66, 27.98], [-5.66, 5.14, 27.87], [-7.55, -3.6, 46.34], [-3.11, 1.38, 45.6], [-7.83, -4.95, 45.36], [-4.42, 2.38, 45.17], [-1.43, 1.47, 44.66], [-9.46, 2.79, 44.52], [-6.22, -5.25, 44.59], [-8.02, 3.55, 44.06], [-1.01, -0.39, 44.08], [-8.9, -0.97, 43.51], [-1.73, 2.75, 43.24], [-3.37, 3.4, 42.84], [-8.8, -2.73, 42.88], [-6.66, 3.1, 42.84], [-1.05, -0.71, 42.3], [-7.24, 1.45, 41.91], [-2.44, 8.17, 41.74], [-1.12, 2.11, 41.67], [-8.86, 1.55, 41.19], [-8.59, -3.27, 41.14], [-1.28, 0.51, 40.96], [-2.04, 4.55, 40.55], [-2.98, 0.17, 40.03], [-2.98, 8.42, 39.98], [-7.8, -6.56, 39.96], [-9.4, 2.2, 39.61], [-6.7, -5.19, 39.43], [-6.38, 1.21, 38.79], [-3.21, 1.44, 38.61], [-8.92, -1.4, 38.26], [-2.2, 2.97, 38.24], [-8.18, 1.79, 38.19], [-6.61, -5.51, 37.67], [-8.77, 0.16, 37.27], [-8.03, 3.36, 37.1], [-2.63, 0.81, 37.03], [-6.34, 3.73, 36.57], [-2.02, 2.42, 36.5], [-6.83, -4.3, 36.32], [-3.55, 3.24, 35.93], [-8.54, -4.64, 35.4], [-8.54, 3.6, 35.35], [-1.23, -0.87, 35.33], [-6.87, 4.38, 34.98], [-0.13, 0.5, 34.8], [-7.9, -0.1, 34.16], [-8.76, -3.37, 33.99], [-2.35, 4.29, 33.63], [-3.71, 1.65, 33.61], [-1.61, 7.48, 33.57], [-0.1, 0.18, 33.04], [-6.24, 2.35, 32.65], [-9.55, 2.06, 32.49], [-8.21, -4.03, 32.42], [-7.86, 2.41, 31.96], [-3.54, 1.13, 31.81], [-0.33, 1.38, 31.66], [-9.09, -1.66, 31.29], [-2.01, 1.06, 30.6], [-1.97, 9.32, 30.76], [-6.77, -5.69, 30.87], [-8.42, 3.09, 30.39], [-1.61, -0.82, 30.08], [-5.48, 2.14, 29.55], [-2.3, 2.2, 28.99], [-4.02, 2.94, 28.8], [-1.18, 3.6, 28.87], [-7.26, 2.73, 28.91], [-3.36, 9.24, 28.39], [-7.49, 0.9, 28.1], [-7.27, 4.47, 28.02], [-9.12, 0.87, 27.23]], "relaxed_positions_A": [[-6.07, -1.17, 7.42], [-4.05, -2.34, 7.99], [-6.07, -3.5, 9.96], [-6.07, -1.17, 11.92], [-4.04, -2.33, 12.55], [-6.06, -1.17, 14.33], [-4.04, -2.33, 14.96], [-6.06, -3.5, 16.9], [-6.06, -1.17, 18.84], [-4.04, -2.33, 19.48], [-6.06, -1.17, 21.26], [-4.03, -2.34, 21.89], [-6.01, -3.52, 23.85], [-6.14, -1.16, 25.6], [-4.22, -2.12, 26.36], [-8.09, 2.33, 7.42], [-6.07, 1.16, 7.99], [-8.09, 0.0, 9.96], [-8.09, 2.33, 11.92], [-6.06, 1.17, 12.55], [-8.08, 2.33, 14.33], [-6.06, 1.17, 14.96], [-8.08, 0.0, 16.9], [-8.08, 2.33, 18.84], [-6.06, 1.17, 19.48], [-8.08, 2.33, 21.26], [-6.05, 1.18, 21.87], [-8.1, 0.05, 23.74], [-8.11, 2.47, 25.57], [-6.44, 1.01, 26.55], [-4.05, 2.33, 7.42], [-2.03, 1.16, 7.99], [-4.05, 0.0, 9.96], [-4.05, 2.33, 11.92], [-2.02, 1.17, 12.55], [-4.04, 2.33, 14.33], [-2.02, 1.17, 14.96], [-4.04, 0.0, 16.9], [-4.04, 2.33, 18.84], [-2.02, 1.17, 19.48], [-4.04, 2.33, 21.26], [-2.02, 1.17, 21.92], [-4.04, 0.1, 23.91], [-4.05, 2.31, 25.91], [-2.15, 1.51, 27.26], [-6.07, 5.83, 7.42], [-4.05, 4.66, 7.99], [-6.07, 3.5, 9.96], [-6.07, 5.83, 11.92], [-4.04, 4.67, 12.55], [-6.06, 5.83, 14.33], [-4.04, 4.67, 14.96], [-6.06, 3.5, 16.9], [-6.06, 5.83, 18.84], [-4.04, 4.67, 19.48], [-6.06, 5.83, 21.26], [-4.02, 4.66, 21.89], [-5.98, 3.52, 23.91], [-5.82, 6.17, 25.76], [-3.61, 4.43, 26.45], [-8.09, -4.67, 7.42], [-8.09, 4.66, 7.99], [-0.0, 0.0, 9.96], [-8.09, -4.67, 11.92], [-8.08, 4.67, 12.55], [-8.08, -4.67, 14.33], [-8.08, 4.67, 14.96], [0.0, 0.0, 16.9], [-8.08, -4.67, 18.84], [-8.08, 4.67, 19.48], [-8.08, -4.67, 21.26], [-8.08, 4.69, 21.91], [-0.16, -0.05, 24.01], [-7.95, -4.39, 26.86], [-7.96, 4.59, 26.39], [-2.03, 5.83, 7.42], [-8.09, -2.34, 7.99], [-2.03, 3.5, 9.96], [-2.03, 5.83, 11.92], [-8.08, -2.33, 12.55], [-2.02, 5.83, 14.33], [-8.08, -2.33, 14.96], [-2.02, 3.5, 16.9], [-2.02, 5.83, 18.84], [-8.08, -2.33, 19.48], [-2.02, 5.83, 21.26], [-8.09, -2.35, 21.9], [-2.04, 3.42, 23.89], [-1.93, 5.81, 25.6], [-8.03, -2.25, 26.33], [-2.03, -1.17, 7.42], [-2.03, 8.17, 7.99], [-4.05, 7.0, 9.96], [-2.03, -1.17, 11.92], [-2.02, 8.17, 12.55], [-2.02, -1.17, 14.33], [-2.02, 8.17, 14.96], [-4.04, 7.0, 16.9], [-2.02, -1.17, 18.84], [-2.02, 8.17, 19.48], [-2.02, -1.17, 21.26], [-2.05, 8.18, 21.88], [-4.02, 6.98, 23.65], [-2.24, -0.99, 26.14], [-3.56, 7.38, 26.47], [-3.5, -0.11, 46.35], [-7.15, -2.12, 45.61], [-3.78, -1.45, 45.37], [-8.45, -1.13, 45.18], [-5.46, -2.03, 44.67], [-5.42, 6.29, 44.53], [-2.17, -1.76, 44.59], [-3.97, 7.05, 44.07], [-5.05, -3.9, 44.09], [-4.85, 2.52, 43.52], [-5.77, -0.75, 43.25], [-7.41, -0.11, 42.85], [-4.75, 0.76, 42.89], [-2.61, 6.59, 42.85], [-5.08, -4.21, 42.31], [-3.19, 4.95, 41.92], [-6.48, 4.67, 41.75], [-5.16, -1.39, 41.67], [-4.81, 5.05, 41.2], [-4.55, 0.22, 41.14], [-5.31, -3.0, 40.96], [-6.07, 1.05, 40.56], [-7.02, -3.33, 40.04], [-7.02, 4.91, 39.99], [-3.75, -3.07, 39.97], [-5.35, 5.69, 39.62], [-2.66, -1.69, 39.44], [-2.34, 4.7, 38.8], [-7.24, -2.07, 38.62], [-4.87, 2.1, 38.27], [-6.23, -0.54, 38.25], [-4.13, 5.29, 38.2], [-2.56, -2.01, 37.68], [-4.72, 3.65, 37.28], [-3.98, 6.85, 37.11], [-6.66, -2.7, 37.04], [-2.3, 7.23, 36.58], [-6.05, -1.09, 36.5], [-2.78, -0.8, 36.33], [-7.59, -0.26, 35.94], [-4.49, -1.15, 35.41], [-4.49, 7.1, 35.36], [-5.27, -4.38, 35.34], [-2.83, 7.88, 34.99], [-4.17, -3.0, 34.81], [-3.85, 3.39, 34.17], [-4.72, 0.12, 33.99], [-6.38, 0.78, 33.64], [-7.75, -1.85, 33.62], [-5.64, 3.97, 33.57], [-4.03, -3.31, 33.06], [-2.17, 5.83, 32.63], [-5.48, 5.55, 32.48], [-4.14, -0.48, 32.39], [-3.81, 5.93, 31.97], [-7.58, -2.44, 31.91], [-4.23, -2.11, 31.72], [-5.07, 1.98, 31.29], [-5.97, -2.43, 30.87], [-6.02, 5.85, 30.73], [-2.72, -2.18, 30.68], [-4.3, 6.59, 30.37], [-5.77, -4.29, 30.26], [-1.29, 5.28, 29.5], [-6.31, -1.03, 29.68], [-7.88, -0.74, 28.97], [-5.6, 0.41, 29.06], [-2.99, 6.08, 29.06], [-6.17, -4.59, 28.57], [-4.0, 4.69, 28.17], [-2.66, 7.65, 28.0], [-5.67, 5.11, 27.86], [-7.54, -3.61, 46.35], [-3.1, 1.38, 45.61], [-7.82, -4.95, 45.37], [-4.41, 2.37, 45.18], [-1.42, 1.47, 44.67], [-9.46, 2.79, 44.53], [-6.21, -5.26, 44.59], [-8.01, 3.55, 44.07], [-1.01, -0.39, 44.09], [-8.9, -0.98, 43.52], [-1.72, 2.75, 43.25], [-3.36, 3.39, 42.85], [-8.79, -2.74, 42.89], [-6.65, 3.09, 42.85], [-1.04, -0.71, 42.31], [-7.23, 1.45, 41.92], [-2.43, 8.17, 41.75], [-1.11, 2.11, 41.67], [-8.85, 1.55, 41.2], [-8.59, -3.28, 41.14], [-1.27, 0.5, 40.96], [-2.03, 4.55, 40.56], [-2.97, 0.17, 40.04], [-2.97, 8.41, 39.99], [-7.79, -6.57, 39.97], [-9.4, 2.19, 39.62], [-6.7, -5.19, 39.44], [-6.38, 1.2, 38.8], [-3.2, 1.43, 38.62], [-8.91, -1.41, 38.27], [-2.19, 2.96, 38.25], [-8.17, 1.79, 38.2], [-6.6, -5.51, 37.68], [-8.76, 0.15, 37.28], [-8.02, 3.35, 37.11], [-2.62, 0.8, 37.04], [-6.34, 3.73, 36.58], [-2.01, 2.41, 36.5], [-6.82, -4.3, 36.33], [-3.55, 3.24, 35.94], [-8.53, -4.65, 35.41], [-8.53, 3.6, 35.36], [-1.22, -0.88, 35.34], [-6.87, 4.38, 34.99], [-0.13, 0.5, 34.81], [-7.89, -0.11, 34.17], [-8.76, -3.38, 33.99], [-2.34, 4.28, 33.64], [-3.71, 1.65, 33.62], [-1.6, 7.48, 33.57], [-0.09, 0.18, 33.05], [-6.23, 2.35, 32.66], [-9.54, 2.06, 32.5], [-8.22, -4.03, 32.41], [-7.85, 2.41, 31.97], [-3.54, 1.12, 31.81], [-0.33, 1.37, 31.66], [-9.09, -1.67, 31.29], [-2.01, 1.05, 30.6], [-1.97, 9.32, 30.77], [-6.77, -5.7, 30.87], [-8.41, 3.08, 30.4], [-1.61, -0.82, 30.09], [-5.5, 2.14, 29.55], [-2.3, 2.18, 28.99], [-4.03, 2.92, 28.77], [-1.2, 3.59, 28.85], [-7.28, 2.72, 28.92], [-3.34, 9.25, 28.39], [-7.48, 0.9, 28.11], [-7.28, 4.47, 28.04], [-9.11, 0.86, 27.22]], "largest_force_eV_per_A": 0.014}, "notes_on_the_results": {"warnings": ["The joined cell has rearranged, moving an atom of O in La₂O₂S by 1.7 Å, and another search could end elsewhere."]}, "run_times": ["structure search with the learned potential PET-MAD and D3 (249 atoms): 776 s on 16 vCPUs (Intel Xeon).", "r²SCAN+rVV10 potentials and edges of a bulk crystal in our DFT code, 2 runs (5 to 18 atoms): 5 to 7 s each on 16 vCPUs (AMD EPYC).", "HSE06 band edges of a bulk crystal in our DFT code, 2 runs (5 to 18 atoms): 8 to 10 s each on 16 vCPUs (AMD EPYC).", "r²SCAN+rVV10 relaxation of a slab in our DFT code, 3 runs (105 to 249 atoms): 77 to 666 s each on 16 vCPUs (AMD EPYC, Intel Xeon).", "r²SCAN+rVV10 single point of a slab in our DFT code, 3 runs (105 to 249 atoms): 29 to 176 s each on 16 vCPUs (AMD EPYC)."]}